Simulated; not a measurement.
{"material": "Pm-3m KMgF₃(100) on F-43m GaSb(100)", "family": "junctions of semiconductors and insulators", "design": {"substrate": "GaSb", "film": "KMgF3", "fit": 1}, "method": "One abrupt interface between two stoichiometric slabs in vacuum, at 0 K, with the film strained to the substrate. Indices are on the axes of each space group's standard setting. Each crystal was relaxed beforehand in r²SCAN+rVV10 in VASP. The learned potential PET-MAD ranked its faces and endings, and with D3 chose the arrangement, and but for magnetic metals and some other magnets set the film's thinning and inner displacements and each slab's far face, which DFT holds as they are. r²SCAN+rVV10 in our DFT code (PAW, 480 eV, dipole correction) relaxed up to 6 Å on each side of the interface, and the same atoms of each slab alone, for up to three pairs of endings. The values are those of the pair with the highest work of separation less the cost of its two cuts, which is the potential's less what the bare slabs gain in DFT. Band edges are those of the unstrained bulk crystals in HSE06, plus any spin–orbit shift from r²SCAN in VASP, lined up by the atoms' potentials in each slab's middle, and followed to the interface along any field there.", "check_against_measurements": {"summary": "The valence offsets were compared with published measurements on 103 pairs, whatever face was measured, and the conduction offsets on 40, many of them derived from measured gaps. They were 0.91 and 0.93 eV off (root mean square). Half of the valence offsets were within 0.38 eV, but 19 missed by over 1 eV, and the worst by 3.9 eV. Sorted afterwards, those with a face that is said to be made neutral by a partly filled plane, or with a warning of a field, did no better than predicting no change, and those with a gap of over 6 eV were about 1.2 eV off. The work and the dipole are unchecked. About a fifth of the library was added after this comparison: most of its magnets, ordered alloys and semimetals, every crystal of over 24 atoms, and those with Pr, Nd or a noble gas.", "properties": {"valence offset": {"bar": "missed, with a mean error in a change of 0.92 eV, against a bar of 0.35 and 1.76 for predicting no change", "least_change_taken_as_resolved": "0.95 eV"}, "conduction offset": {"bar": "missed, with a mean error in a change of 0.70 eV, against a bar of 0.35 and 1.42 for predicting no change", "least_change_taken_as_resolved": "0.95 eV"}}}, "known_limit": "Our DFT code often warns that a k-mesh, which is shifted off Γ, lacks the crystal's symmetry. For 107 bulk crystals with that warning, the HSE06 gaps were within 0.1 eV of VASP's. Its effect on the slabs is untested.", "warnings": ["Nothing tests how far the two crystals would react in time, or whether this interface could be grown. Other faces, endings or oxygen contents can give very different values."], "caution": "Some of these results are doubtful; see the notes after them.", "substrate": {"formula": "GaSb", "space_group": "F-43m", "lattice_lengths_A": [6.11, 6.11, 6.11], "face": "(100)", "cells_in_the_ending": 2, "outer_planes_before_relaxing": "Ga, Sb₂ at 1.5 Å", "on_the_relaxed_bare_face": "each element's outermost atom lies at a depth of 0.0 Å for Ga and 0.1 Å for Sb", "hse06_gap_eV": 0.61, "r2scan_rvv10_gap_without_spin_orbit_coupling_eV": 0.49, "spin_orbit_coupling_included": true, "bare_ionisation_energy_eV": 4.34, "bare_electron_affinity_eV": 3.73}, "film": {"formula": "KMgF3", "space_group": "Pm-3m", "lattice_lengths_A": [3.95, 3.95, 3.95], "face": "(100)", "cells_in_the_ending": 1, "outer_planes_before_relaxing": "MgF₂, KF at 2.0 Å", "on_the_relaxed_bare_face": "each element's outermost atom lies at a depth of 0.0 Å for F, 0.1 Å for Mg and 2.0 Å for K", "note": "The lattice lengths are the unstrained crystal's, and the bare levels the strained film's.", "hse06_gap_eV": 9.8, "r2scan_rvv10_gap_without_spin_orbit_coupling_eV": 8.41, "spin_orbit_coupling_included": false, "bare_ionisation_energy_eV": 9.45, "bare_electron_affinity_eV": -0.35}, "fit": "5 cells of KMgF₃(100) on 4 of GaSb(100), with [02-1] along [01-1], in 74.7 Å² and 189 atoms; the film is strained by −2.2% and −2.2% in the plane and +1.6% along its normal", "values": {"valence_offset_eV": -6.01, "conduction_offset_eV": 3.17, "work_of_separation_J_per_m2": 0.3, "shortest_distance_across_A": 2.15, "interface_dipole_eV": -0.91, "alignment": "straddling (type I), with the lower conduction edge in GaSb and the higher valence edge in GaSb"}, "standard_errors": {"work_of_separation_J_per_m2": 0.01, "valence_offset_eV": 0.26, "conduction_offset_eV": 0.26, "interface_dipole_eV": 0.46, "shortest_distance_across_A": 0.1}, "definitions": {"valence_offset_eV": "The film's valence edge less the substrate's.", "conduction_offset_eV": "The film's conduction edge less the substrate's.", "work_of_separation_J_per_m2": "The energy to part the interface into two relaxed slabs, with the film still strained.", "shortest_distance_across_A": "The shortest distance between an atom of the substrate and one of the film.", "interface_dipole_eV": "How far joining raises the film's levels against the substrate's, from where a common vacuum level puts them.", "standard_errors": "Rough allowances for tied endings, a field in a slab, charge in r²SCAN's bands or a semimetal's gap on the k-mesh. They aren't statistical, and leave out the method's own error."}, "search": ["the learned potential PET-MAD, with D3's dispersion, relaxed 32 placings of 4 pairs of endings, and has a work of separation of 0.33 J/m² for this one", "GaSb(100) is made neutral by a partly filled outer plane, and ends, before relaxing and in 2 cells of its face, in Ga, Sb₂ at 1.5 Å", "KMgF₃ ends, before relaxing and in one cell of its face, in MgF₂, KF at 2.0 Å"], "other_endings": ["in the same DFT with KMgF₃ ending in KF, MgF₂ at 2.0 Å, which ranks 0.01 J/m² behind: valence offset −5.50 eV, conduction offset +3.69 eV, dipole −1.83 eV and work of separation 0.28 J/m², with a bare ionisation energy of 8.00 eV for KMgF₃ and F–Ga nearest across (its joined cell's furthest atom, of Ga, moved 1.48 Å; less sure, for a rearranged joined cell, a rearranged bare slab and the start of a reaction or of mixing)", "in the same DFT with GaSb ending in Sb, Ga₂ at 1.5 Å and KMgF₃ ending in KF, MgF₂ at 2.0 Å, which ranks 0.43 J/m² behind: valence offset −3.41 eV, conduction offset +5.77 eV, dipole −0.44 eV and work of separation 0.13 J/m², with a bare ionisation energy of 5.03 eV for GaSb, a bare ionisation energy of 8.00 eV for KMgF₃ and F–Sb nearest across (its joined cell's furthest atom, of Sb, moved 0.79 Å; less sure, for states deep in a bare slab's gap)", "another pair of endings ties with the first, in this ranking or in the potential's alone, so its values could have come first"], "bonding": "shortest distance across 2.15 Å (F–Ga, the film's atom first); contacts within 1.17 times their covalent radii and 0.7 Å of both atoms' shortest: Mg–Sb 1.3 per nm² at 3.27 Å", "structure": {"cell_A": [[0.0, 8.64, 0.0], [-8.64, 0.0, 0.0], [0.0, 0.0, 56.0]], "symbols": "Ga Sb Sb Ga Ga Sb Sb Ga Ga Sb Sb Ga Ga Sb Sb Ga Ga Sb Sb Ga Ga Sb Sb Ga Ga Sb Sb Ga Ga Sb Sb Ga Ga Sb Sb Ga Ga Sb Sb Ga Ga Sb Sb Ga Ga Sb Sb Ga Ga Sb Sb Ga Ga Sb Sb Ga Ga Sb Sb Ga Ga Sb Sb Ga K F Mg F F K F Mg F F K F Mg F F K F Mg F F K F Mg F F K F Mg F F K F Mg F F K F Mg F F K F Mg F F K F Mg F F K F Mg F F K F Mg F F K F Mg F F K F Mg F F K F Mg F F K F Mg F F K F Mg F F K F Mg F F K F Mg F F K F Mg F F K F Mg F F K F Mg F F K F Mg F F K F Mg F F K F Mg F F", "substrate_atoms": 64, "positions_from_the_learned_potential_A": [[-4.31, 4.32, 6.55], [-6.8, 4.32, 6.67], [-1.82, 4.32, 6.67], [-2.16, 6.48, 8.27], [-2.16, 2.16, 8.28], [-8.64, 2.15, 9.85], [-0.0, 6.49, 9.85], [-0.0, 0.0, 11.37], [-0.0, 4.32, 11.37], [-6.48, 4.32, 12.89], [-2.16, 4.32, 12.89], [-6.48, 2.16, 14.42], [-6.48, 6.48, 14.42], [-0.0, 2.16, 15.95], [-0.0, 6.48, 15.95], [-4.32, 4.32, 17.48], [0.0, 4.32, 17.48], [-6.48, 4.32, 19.0], [-2.16, 4.32, 19.0], [-6.48, 2.16, 20.53], [-2.16, 2.16, 20.53], [0.0, 2.16, 22.06], [-0.0, 6.48, 22.06], [-4.32, 4.32, 23.59], [0.0, 4.32, 23.59], [-6.5, 4.33, 25.1], [-2.14, 4.31, 25.1], [-2.12, 6.48, 26.62], [-2.18, 2.16, 26.68], [-0.02, 1.83, 28.22], [-8.61, 6.85, 28.2], [-8.59, 4.34, 28.75], [-8.63, 8.64, 6.55], [-2.48, 0.0, 6.67], [-6.14, 8.64, 6.67], [-6.48, 2.16, 8.27], [-6.48, 6.48, 8.28], [-4.32, 6.47, 9.85], [-4.32, 2.17, 9.85], [-4.32, 4.32, 11.37], [-4.32, 0.0, 11.37], [-2.16, 0.0, 12.89], [-6.48, 0.0, 12.89], [-2.16, 6.48, 14.42], [-2.16, 2.16, 14.42], [-4.32, 6.48, 15.95], [-4.32, 2.16, 15.95], [0.0, 0.0, 17.48], [-4.32, 0.0, 17.48], [-2.16, 8.64, 19.0], [-6.48, 0.0, 19.0], [-2.16, 6.48, 20.53], [-6.48, 6.48, 20.53], [-4.32, 6.48, 22.06], [-4.32, 2.16, 22.06], [0.0, 0.0, 23.59], [-4.32, 0.0, 23.59], [-2.18, 0.01, 25.1], [-6.46, 0.0, 25.1], [-6.51, 2.17, 26.64], [-6.44, 6.49, 26.66], [-4.25, 6.12, 28.21], [-4.39, 2.5, 28.22], [-4.29, 8.63, 28.76], [-5.89, 7.79, 49.4], [-3.3, 6.93, 49.45], [-3.3, 6.93, 47.44], [-4.17, 0.02, 47.43], [-5.03, 6.06, 47.43], [-5.9, 7.79, 45.42], [-3.3, 6.93, 45.43], [-3.3, 6.93, 43.42], [-4.17, 0.01, 43.42], [-5.03, 6.06, 43.42], [-5.89, 7.79, 41.41], [-3.3, 6.93, 41.41], [-3.3, 6.93, 39.4], [-4.17, 0.01, 39.4], [-5.03, 6.06, 39.4], [-5.89, 7.79, 37.4], [-3.3, 6.93, 37.4], [-3.31, 6.93, 35.4], [-4.17, 0.01, 35.39], [-5.04, 6.06, 35.33], [-5.92, 7.79, 33.38], [-3.3, 7.0, 33.34], [-3.28, 6.86, 31.36], [-4.18, 8.64, 30.83], [-5.04, 6.1, 31.49], [-2.44, 0.88, 49.4], [-8.49, 0.02, 49.45], [-8.49, 0.02, 47.44], [-0.71, 1.74, 47.43], [-1.58, 7.79, 47.43], [-2.44, 0.87, 45.42], [-8.49, 0.01, 45.43], [-8.49, 0.01, 43.42], [-0.71, 1.74, 43.42], [-1.57, 7.79, 43.42], [-2.44, 0.88, 41.41], [-8.49, 0.01, 41.41], [-8.49, 0.01, 39.4], [-0.71, 1.74, 39.4], [-1.57, 7.79, 39.4], [-2.44, 0.88, 37.4], [-8.49, 0.01, 37.4], [-8.49, 0.02, 35.41], [-0.72, 1.74, 35.37], [-1.58, 7.79, 35.38], [-2.41, 0.88, 33.38], [-8.48, 0.01, 33.38], [-8.49, 0.02, 31.37], [-0.67, 1.77, 31.47], [-1.62, 7.84, 31.29], [-4.17, 4.34, 49.4], [-1.58, 3.47, 49.45], [-1.58, 3.47, 47.44], [-2.44, 5.2, 47.43], [-3.3, 2.61, 47.43], [-4.17, 4.33, 45.42], [-1.58, 3.47, 45.43], [-1.57, 3.47, 43.42], [-2.44, 5.2, 43.42], [-3.3, 2.61, 43.42], [-4.17, 4.33, 41.41], [-1.57, 3.47, 41.41], [-1.57, 3.47, 39.4], [-2.44, 5.2, 39.4], [-3.3, 2.61, 39.4], [-4.17, 4.33, 37.4], [-1.57, 3.47, 37.4], [-1.57, 3.48, 35.41], [-2.45, 5.2, 35.36], [-3.3, 2.61, 35.34], [-4.17, 4.33, 33.38], [-1.48, 3.55, 33.39], [-1.59, 3.43, 31.47], [-2.39, 5.16, 31.31], [-3.29, 2.57, 31.46], [-0.71, 6.06, 49.4], [-6.76, 5.2, 49.45], [-6.76, 5.2, 47.44], [-7.62, 6.93, 47.43], [-8.49, 4.34, 47.43], [-0.71, 6.06, 45.42], [-6.76, 5.2, 45.43], [-6.76, 5.2, 43.42], [-7.62, 6.93, 43.42], [-8.49, 4.33, 43.42], [-0.71, 6.06, 41.41], [-6.76, 5.2, 41.41], [-6.76, 5.2, 39.4], [-7.62, 6.93, 39.4], [-8.49, 4.33, 39.4], [-0.71, 6.06, 37.4], [-6.76, 5.2, 37.4], [-6.77, 5.19, 35.41], [-7.62, 6.93, 35.38], [-8.49, 4.33, 35.43], [-0.73, 6.12, 33.4], [-6.87, 5.14, 33.39], [-6.74, 5.23, 31.46], [-7.66, 6.9, 31.42], [-8.49, 4.33, 30.85], [-7.62, 2.61, 49.4], [-5.03, 1.74, 49.45], [-5.03, 1.74, 47.44], [-5.9, 3.47, 47.43], [-6.76, 0.88, 47.43], [-7.63, 2.6, 45.42], [-5.03, 1.74, 45.43], [-5.03, 1.74, 43.42], [-5.89, 3.47, 43.42], [-6.76, 0.88, 43.42], [-7.62, 2.61, 41.41], [-5.03, 1.74, 41.41], [-5.03, 1.74, 39.4], [-5.89, 3.47, 39.4], [-6.76, 0.88, 39.4], [-7.62, 2.61, 37.4], [-5.03, 1.74, 37.4], [-5.02, 1.74, 35.4], [-5.88, 3.46, 35.35], [-6.76, 0.88, 35.38], [-7.6, 2.55, 33.39], [-5.03, 1.66, 33.33], [-5.06, 1.8, 31.35], [-5.95, 3.5, 31.36], [-6.72, 0.83, 31.26]], "relaxed_positions_A": [[-4.31, 4.32, 6.55], [-6.8, 4.32, 6.67], [-1.82, 4.32, 6.67], [-2.16, 6.48, 8.27], [-2.16, 2.16, 8.28], [-8.64, 2.15, 9.85], [-0.0, 6.49, 9.85], [0.0, 0.0, 11.37], [0.0, 4.32, 11.37], [-6.48, 4.32, 12.89], [-2.16, 4.32, 12.89], [-6.48, 2.16, 14.42], [-6.48, 6.48, 14.42], [0.0, 2.16, 15.95], [0.0, 6.48, 15.95], [-4.32, 4.32, 17.48], [0.0, 4.32, 17.48], [-6.48, 4.32, 19.0], [-2.16, 4.32, 19.0], [-6.48, 2.16, 20.53], [-2.16, 2.16, 20.53], [0.0, 2.16, 22.06], [0.0, 6.48, 22.06], [-4.32, 4.32, 23.59], [0.0, 4.32, 23.59], [-6.49, 4.33, 25.12], [-2.15, 4.31, 25.12], [-2.14, 6.48, 26.64], [-2.17, 2.15, 26.68], [-0.01, 1.8, 28.28], [-8.62, 6.87, 28.27], [-8.62, 4.34, 28.61], [-8.63, 8.64, 6.55], [-2.48, 0.0, 6.67], [-6.14, 8.64, 6.67], [-6.48, 2.16, 8.27], [-6.48, 6.48, 8.28], [-4.32, 6.47, 9.85], [-4.32, 2.17, 9.85], [-4.32, 4.32, 11.37], [-4.32, 0.0, 11.37], [-2.16, 0.0, 12.89], [-6.48, 0.0, 12.89], [-2.16, 6.48, 14.42], [-2.16, 2.16, 14.42], [-4.32, 6.48, 15.95], [-4.32, 2.16, 15.95], [0.0, 0.0, 17.48], [-4.32, 0.0, 17.48], [-2.16, 8.64, 19.0], [-6.48, 0.0, 19.0], [-2.16, 6.48, 20.53], [-6.48, 6.48, 20.53], [-4.32, 6.48, 22.06], [-4.32, 2.16, 22.06], [0.0, 0.0, 23.59], [-4.32, 0.0, 23.59], [-2.17, 0.0, 25.12], [-6.47, 0.0, 25.12], [-6.49, 2.16, 26.65], [-6.46, 6.49, 26.67], [-4.27, 6.09, 28.27], [-4.36, 2.52, 28.27], [-4.31, 8.63, 28.78], [-5.89, 7.79, 49.45], [-3.3, 6.93, 49.49], [-3.3, 6.93, 47.49], [-4.17, 0.01, 47.48], [-5.03, 6.06, 47.47], [-5.9, 7.79, 45.47], [-3.3, 6.93, 45.47], [-3.3, 6.93, 43.46], [-4.17, 0.01, 43.46], [-5.03, 6.06, 43.46], [-5.89, 7.79, 41.46], [-3.3, 6.93, 41.46], [-3.3, 6.93, 39.45], [-4.17, 0.01, 39.45], [-5.03, 6.06, 39.45], [-5.89, 7.79, 37.44], [-3.3, 6.93, 37.44], [-3.31, 6.93, 35.43], [-4.17, 0.01, 35.45], [-5.03, 6.06, 35.4], [-5.92, 7.79, 33.41], [-3.31, 7.0, 33.4], [-3.29, 6.87, 31.4], [-4.17, 8.64, 30.93], [-5.05, 6.09, 31.56], [-2.44, 0.88, 49.45], [-8.49, 0.02, 49.49], [-8.49, 0.01, 47.49], [-0.71, 1.74, 47.48], [-1.57, 7.79, 47.47], [-2.44, 0.87, 45.47], [-8.49, 0.01, 45.47], [-8.49, 0.01, 43.46], [-0.71, 1.74, 43.46], [-1.57, 7.79, 43.46], [-2.44, 0.88, 41.46], [-8.49, 0.01, 41.46], [-8.49, 0.01, 39.45], [-0.71, 1.74, 39.45], [-1.57, 7.79, 39.45], [-2.44, 0.88, 37.44], [-8.49, 0.01, 37.44], [-8.49, 0.01, 35.44], [-0.71, 1.74, 35.44], [-1.58, 7.79, 35.44], [-2.41, 0.88, 33.41], [-8.48, 0.01, 33.44], [-8.49, 0.01, 31.42], [-0.68, 1.75, 31.55], [-1.62, 7.83, 31.37], [-4.16, 4.33, 49.45], [-1.58, 3.47, 49.49], [-1.58, 3.47, 47.49], [-2.44, 5.2, 47.48], [-3.3, 2.61, 47.47], [-4.17, 4.33, 45.47], [-1.57, 3.47, 45.47], [-1.57, 3.47, 43.46], [-2.44, 5.2, 43.46], [-3.3, 2.61, 43.46], [-4.17, 4.33, 41.46], [-1.57, 3.47, 41.46], [-1.57, 3.47, 39.45], [-2.44, 5.2, 39.45], [-3.3, 2.61, 39.45], [-4.17, 4.33, 37.44], [-1.57, 3.47, 37.44], [-1.57, 3.48, 35.45], [-2.45, 5.2, 35.42], [-3.3, 2.61, 35.41], [-4.17, 4.33, 33.41], [-1.5, 3.53, 33.45], [-1.57, 3.44, 31.51], [-2.42, 5.16, 31.4], [-3.28, 2.57, 31.53], [-0.71, 6.06, 49.45], [-6.76, 5.2, 49.49], [-6.76, 5.2, 47.49], [-7.62, 6.93, 47.48], [-8.49, 4.33, 47.47], [-0.71, 6.06, 45.47], [-6.76, 5.2, 45.47], [-6.76, 5.2, 43.46], [-7.62, 6.93, 43.46], [-8.49, 4.33, 43.46], [-0.71, 6.06, 41.46], [-6.76, 5.2, 41.46], [-6.76, 5.2, 39.45], [-7.62, 6.93, 39.45], [-8.49, 4.33, 39.45], [-0.71, 6.06, 37.44], [-6.76, 5.2, 37.44], [-6.77, 5.19, 35.45], [-7.62, 6.93, 35.44], [-8.49, 4.33, 35.49], [-0.73, 6.11, 33.41], [-6.84, 5.15, 33.45], [-6.76, 5.22, 31.5], [-7.64, 6.92, 31.5], [-8.49, 4.33, 31.1], [-7.62, 2.61, 49.45], [-5.03, 1.74, 49.49], [-5.03, 1.74, 47.49], [-5.89, 3.47, 47.48], [-6.76, 0.88, 47.47], [-7.63, 2.6, 45.47], [-5.03, 1.74, 45.47], [-5.03, 1.74, 43.46], [-5.89, 3.47, 43.46], [-6.76, 0.88, 43.46], [-7.62, 2.61, 41.46], [-5.03, 1.74, 41.46], [-5.03, 1.74, 39.45], [-5.89, 3.47, 39.45], [-6.76, 0.88, 39.45], [-7.62, 2.61, 37.44], [-5.03, 1.74, 37.44], [-5.02, 1.73, 35.43], [-5.88, 3.46, 35.41], [-6.76, 0.88, 35.44], [-7.6, 2.57, 33.42], [-5.02, 1.66, 33.39], [-5.04, 1.8, 31.39], [-5.92, 3.5, 31.44], [-6.72, 0.84, 31.34]], "largest_force_eV_per_A": 0.053}, "notes_on_the_results": {"warnings": ["GaSb's bare levels, and so the dipole, are those of its partly filled plane, and may be far from a real surface's. So may the line-up, where the crystals hardly bond.", "Alone, the slab of GaSb has rearranged, moving an atom of Ga by 1.3 Å, much as in the joined cell. Its bare levels are that slab's, and the work is measured against it."]}, "run_times": ["structure search with the learned potential PET-MAD and D3 (189 atoms): 579 s on 16 vCPUs (AMD EPYC).", "r²SCAN+rVV10 potentials and edges of a bulk crystal in our DFT code, 2 runs (2 to 5 atoms): 4 s each on 16 vCPUs (AMD EPYC).", "HSE06 band edges of a bulk crystal in our DFT code, 2 runs (2 to 5 atoms): 8 s each on 16 vCPUs (AMD EPYC, Intel Xeon).", "r²SCAN+rVV10 relaxation of a slab in our DFT code, 7 runs (64 to 189 atoms): 41 to 656 s each on 16 vCPUs (AMD EPYC).", "r²SCAN+rVV10 single point of a slab in our DFT code, 3 runs (189 atoms): 245 to 346 s each on 60 vCPUs (Intel Xeon).", "r²SCAN+rVV10 single point of a slab in our DFT code, 4 runs (64 to 125 atoms): 90 to 191 s each on 16 vCPUs (AMD EPYC, Intel Xeon)."]}